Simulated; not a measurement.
{"formula": "Na8HfP4", "space_group": "Fd-3m", "property": "band gap", "method": {"name": "HSE06, without phonons or spin–orbit coupling, but for the values that name the coupling", "program": "dft", "known_error": "In our tests on 150 semiconductors to which it gave 1 to 4 eV, HSE06 missed the measured gap by 0.3 eV on average, and was up to about 1 eV too narrow in ionic ones."}, "notes": ["The change that spin–orbit coupling makes to the gap is from HSE06 made self-consistent with it."], "values": {"band_gap_eV": 2.08, "gap_type": "direct", "valence_top_at": "Γ", "conduction_bottom_at": "Γ", "least_direct_gap_eV": 2.08, "band_gap_with_spin_orbit_eV": 2.07, "least_direct_gap_with_spin_orbit_eV": 2.07}, "structure": {"origin_choice": 2, "cell": {"a": 13.573}, "sites": [["Na", "16c", 0, 0, 0], ["Na", "48f", 0.4047, 0.125, 0.125], ["Hf", "8a", 0.125, 0.125, 0.125], ["P", "32e", 0.2316, 0.2316, 0.2316]], "relaxed_in": "r²SCAN", "starting_structure": "a guess, made by putting other elements into another crystal's structure, and relaxing or resizing it with learned potentials"}, "ground_state": {"method": "r²SCAN", "program": "dft", "energy_above_hull_meV_per_atom": 0, "band_gap_eV": 1.91, "band_gap_with_spin_orbit_eV": 1.9, "magnetic_order": "none"}, "run_times": {"this_property": ["HSE06 single point with band energies (26 atoms, 16 k-points, bands at 2 k-points): 32 s on 16 vCPUs (Intel Xeon).", "HSE06 single point (26 atoms, 2×2×2 k-mesh): 20 s on 16 vCPUs (Intel Xeon).", "HSE06+SOC single point (26 atoms, 2×2×2 k-mesh): 50 s on 32 vCPUs (Intel Xeon).", "Together these used 41 vCPU-minutes."]}}